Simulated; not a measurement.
{"reaction": "MoO2F2 + CH4 → Mo(CH3O)(OH)F2", "what": "[3+2] addition in the gas: the H–CH3 bond of CH4 splits between two oxo ligands, which reduces the Mo.", "about": "One reaction of two uncharged molecules in the gas. The first is a precursor for atomic layer or chemical vapour deposition, a fragment of one or the product of its earlier exchanges, and the other a co-reactant, etchant, by-product or radical that it may meet. Such reactions run where doses overlap, and are only analogues of those on a surface. The reaction was listed by rule, so the same pair may react faster in another way, and its molecules may never have been made. Each is taken as a monomer, though some, such as BH3 and many of Al's, dimerise. Formulas show which atoms are joined, and no multiple bonds.", "method": {"program": "PySCF 2.15.1, in Gaussian basis sets with density fitting. Elements beyond Kr have scalar-relativistic core potentials, and lighter ones no relativity.", "search": "The learned potential OrbMol-v2 searched each molecule's shapes, conformers and spins. It sought the path from random guesses with the bonds half made, and by drawing the free molecules together, and followed each saddle down on both sides. Isomers of one complex are taken to interconvert freely.", "structures": "The lowest few forms of each molecule and the lowest path's saddles were relaxed in ωB97X-D3(BJ), in def2-TZVP with def2-SVP on C and H. So were that path's intermediates, and the reactants' complex and the deepest one where the potential binds them by over 34 kJ/mol, in one whole spin. That functional also gave the harmonic vibrations (by finite differences), the dipoles, the Mayer bond orders and the Hirshfeld charges, whose free atoms are spherical, spin-restricted Hartree–Fock ones.", "energies": "Single points on those structures in def2-TZVPD, with no counterpoise correction. ωB97M-V is the main method, and each molecule has the spin that is lowest in it. Open shells are unrestricted, and so is a singlet saddle, pair's complex or molecule with a partly filled d shell, where ωB97X-D3(BJ) finds that lower. Those states were tested for stability only in that functional, from which the others start. The d⁰ molecules of Cr, Ru and Os were tested too, unless a doubt says otherwise, but are taken as open shells only where all four functionals prefer that by 8 kJ/mol or more, since exact exchange favours it. Other singlet molecules are restricted and untested. r²SCAN has no exact exchange, and usually puts barriers too low. Spin–orbit coupling is left out, but for the levels of free O, OH and halogen atoms, which are from separate first-order PBE0 runs in our DFT code.", "CCSD(T)": "On restricted Hartree–Fock orbitals with a frozen core, in def2-TZVPP, plus MP2's change on going to def2-QZVPP. It isn't extrapolated to a complete basis. Transition metals' outer s and p shells, and the d shells of Ga to Br and In to I, are correlated in these valence bases with no counterpoise correction, which overbinds their saddles and complexes (by up to 26 kJ/mol, or 39%, in a few tests in MP2).", "thermal_terms": "Ideal gases at 1 bar, of rigid rotors with unscaled harmonic vibrations, each in one conformer. The entropy of modes under about 100 cm⁻¹ is damped by Grimme's formula. All the methods share these terms."}, "known_errors": ["Against measurements on small molecules, ωB97M-V missed three of our five marks. Its reaction enthalpies are off by 7 kJ/mol on average (8%) in 27 cases with no transition metal, which passed, and by 20 (24%) in 14 with one, which missed. Its 16 rates of abstraction are off threefold on average, which passed. Its 12 other rates are off twentyfold, and their changes between like cases by 106%, which missed. The worst are its only two of transition metals: Ti(NMe2)4 with NH3 is ten million times too slow, for no known reason, and Fe(CO)4 with H2, which changes spin, 20,000 times too fast. Its 20 activation energies are off by 7 kJ/mol (42%), which missed. In that order CCSD(T), which lacks that Ti case, is off by 6%, 16%, elevenfold, eightfold and 21%. Four more cases have no calculated rate. Nearly all the rates are of silanes and germanes, and none is of Mo, W, Ru, Rh or Ir, nor of an exchange between centres, a silylation, an addition to an oxo or a transfer of O.", "In 47 random cases with a rate, most of them small, a separate search from other random starts gave one over ten times higher in 1 (2%), by 300,000 times, and over ten times lower in 2.", "DFT refines only the potential's lowest saddle for a stage, unless that fails. "], "molecules": {"MoO2F2": {"spin": "singlet", "charges_e": ["Mo +1.10"], "dipole_D": 0.82, "symmetry_number": 2}, "CH4": {"spin": "singlet", "reacting_bonds": ["H–C 1.10 Å, order 1.00"], "dipole_D": 0.0, "symmetry_number": 12}, "Mo(CH3O)(OH)F2": {"spin": "triplet", "other_spins_over_it_kJ_mol": {"singlet": {"ωB97M-V": 29.5, "PW6B95-D3(BJ)": 31.9, "PBE0-D3(BJ)": 41.0, "r²SCAN-D4": 34.6}}, "reacting_bonds": ["H–O 0.97 Å, order 0.94", "C–O 1.43 Å, order 0.86"], "charges_e": ["Mo +0.91", "C -0.03"], "dipole_D": 2.16, "symmetry_number": 1}}, "the_parted_bond_in_the_product": "H–C 4.57 Å, order 0.00", "reaction_enthalpy_at_298_K_kJ_mol": {"ωB97M-V": 125.5, "PW6B95-D3(BJ)": 142.2, "PBE0-D3(BJ)": 139.1, "r²SCAN-D4": 191.4, "CCSD(T)": 182.4, "range": "65.9 kJ/mol, 42% of their mean size", "signs": "agree"}, "of_which_zero_point_kJ_mol": 8.3, "reaction_entropy_at_298_K_J_mol_K": -93.9, "ωB97M-V_reaction_free_energy_at_1_bar_kJ_mol": {"100 °C": 161.3, "200 °C": 171.6, "300 °C": 181.9, "400 °C": 192.1}, "paths": [{"whole_spin": "singlet", "tries": 192, "path": "The lowest found, which DFT didn't confirm whole, so it has no rate. A lower one may exist.", "stages": [{"no_saddle_in_DFT": "The potential has one between the reactants' complex and the product. DFT converged one from it, but its descents didn't reach those minima.", "electronic_energy_of_the_potentials_saddle_over_the_free_reactants_kJ_mol": {"ωB97M-V": 329.7, "PW6B95-D3(BJ)": 315.8, "PBE0-D3(BJ)": 308.9, "r²SCAN-D4": 305.1, "range": "24.6 kJ/mol, 8% of their mean size", "signs": "agree"}}]}, {"whole_spin": "triplet", "tries": 240, "path": "None was found, which doesn't show that the reaction is slow."}], "run_times": ["search over shapes, conformers and spins, with the learned potential OrbMol-v2, 3 runs (5 to 10 atoms): 9 to 62 s each on 4 vCPUs (AMD EPYC, Intel Xeon).", "ωB97X-D3(BJ) relaxations and vibrations, and single points in four functionals, in PySCF (5 atoms): 117 s on 8 vCPUs (AMD EPYC).", "ωB97X-D3(BJ) relaxations and vibrations, and single points in four functionals, in PySCF (5 atoms): 15 s on 4 vCPUs (AMD EPYC).", "ωB97X-D3(BJ) relaxations and vibrations, and single points in four functionals, in PySCF (10 atoms): 1,663 s on 16 vCPUs (AMD EPYC).", "search for a reaction's path, with the learned potential OrbMol-v2, 4 runs (10 atoms): 161 to 412 s each on 16 vCPUs (AMD EPYC, Intel Xeon).", "ωB97X-D3(BJ) saddle search and vibrations, and single points in four functionals, in PySCF (10 atoms): 8,718 s on 8 vCPUs (AMD EPYC).", "CCSD(T) in a triple-zeta basis, and MP2 in that and a quadruple-zeta one, in PySCF (5 atoms): 209 s on 8 vCPUs (AMD EPYC).", "CCSD(T) in a triple-zeta basis, and MP2 in that and a quadruple-zeta one, in PySCF (5 atoms): 7 s on 4 vCPUs (AMD EPYC).", "CCSD(T) in a triple-zeta basis, and MP2 in that and a quadruple-zeta one, in PySCF (10 atoms): 3,636 s on 16 vCPUs (AMD EPYC)."]}